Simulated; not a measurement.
{"material": "P6/mmm AlB₂(0001) on 6H SiC(10-10)", "family": "metals on semiconductors and insulators", "design": {"substrate": "SiC 6H", "film": "AlB2", "fit": 1}, "method": "One abrupt interface between two stoichiometric slabs in vacuum, at 0 K, with the film strained to the substrate. Indices are on the axes of each space group's standard setting. Each crystal was relaxed beforehand in r²SCAN+rVV10 in VASP. The learned potential PET-MAD ranked its faces and endings, and with D3 chose the arrangement, and but for magnetic metals and some other magnets set the film's thinning and inner displacements and each slab's far face, which DFT holds as they are. r²SCAN+rVV10 in our DFT code (PAW, 480 eV, dipole correction) relaxed up to 6 Å on each side of the interface, and the same atoms of each slab alone, for up to three pairs of endings. The values are those of the pair with the highest work of separation less the cost of its two cuts, which is the potential's less what the bare slabs gain in DFT. Band edges are those of the unstrained bulk crystals in HSE06, plus any spin–orbit shift from r²SCAN in VASP, lined up by the atoms' potentials in each slab's middle, and followed to the interface along any field there.", "check_against_measurements": {"summary": "The barriers were compared with published measurements on 249 pairs, whatever face was measured and with a pair's two barriers related by its measured gap, and were 0.45 eV off for electrons and 0.53 for holes (root mean square), with the largest misses on wide gaps. Their differences between two substrates under one metal beat predicting none, though for electrons only narrowly without the gaps of over 5 eV, but those between two metals on one substrate didn't: they were 0.44 eV off against 0.38, though 70% of those measured at 0.2 eV or more had the right sign. The works were compared with those of 62 pairs, mostly from liquid drops on ceramics or glass and then raised by 28% (the median by which the solid metals' calculated surface energies exceed their liquids' measured surface tensions), and were 0.76 J/m² too high on average, most of all on nitrides, SiC and diamond, and their differences were worse than predicting none (1.04 against 0.54 J/m²). The dipole is unchecked. Where two metals' barriers were calculated to differ by 0.65 eV or more, the measured difference was typically a third of that, so a ranking of metals is the calculation's, and may not hold in real contacts. The 25 electron barriers that were calculated at 0.6 eV or less, with 1.5 eV or more for holes, were 0.5 eV too low on average. About a fifth of the library was added after this comparison: most of its magnets, ordered alloys and semimetals, every crystal of over 24 atoms, and those with Pr, Nd or a noble gas. Eleven electron barriers with those metals, seven of them Cr's, were then 0.77 eV off, or 0.43 without Cr on BN, which was 2.2 eV too low. Three more were stopped unfinished.", "properties": {"electron barrier": {"bar": "missed, with an error in a change of substrate of 0.63 eV, against a bar of 0.40 and 1.31 for predicting no change", "least_change_taken_as_resolved": "0.65 eV"}, "hole barrier": {"bar": "missed, with an error in a change of substrate of 0.80 eV, against a bar of 0.40 and 1.71 for predicting no change", "least_change_taken_as_resolved": "0.8 eV"}}, "failed": {"a barrier's change between two metals on one substrate": "an error of 0.44 eV, against a bar of 0.40 and 0.38 for predicting no change", "work of separation": "an error in a change of 1.04 J/m², against a bar of 0.45 and 0.54 for predicting no change"}}, "known_limit": "Against measurements of liquid metals on crystals with a gap, this method's works of separation did worse than predicting no change. They are those of ideal, clean faces, and can be many times the measured ones, above all on diamond, SiC and nitrides.", "warnings": ["Nothing tests how far the two crystals would react in time, or whether this interface could be grown. Other faces, endings or oxygen contents can give very different values."], "caution": "Some of these results are doubtful; see the notes after them.", "substrate": {"formula": "SiC", "space_group": "P6_3mc (6H)", "lattice_lengths_A": [3.074, 3.074, 15.086], "face": "(10-10)", "cells_in_the_ending": 1, "outer_planes_before_relaxing": "SiC, Si₂C₂ at 0.9 Å, Si₂C₂ at 1.8 Å, Si₂C₂ at 2.7 Å (the cut goes through a plane of Si₂C₂, and leaves it partly filled, with SiC)", "on_the_relaxed_bare_face": "each element's outermost atom lies at a depth of 0.0 Å for C and 0.0 Å for Si", "hse06_gap_eV": 2.91, "r2scan_rvv10_gap_without_spin_orbit_coupling_eV": 2.36, "spin_orbit_coupling_included": false, "bare_ionisation_energy_eV": 6.39, "bare_electron_affinity_eV": 3.48}, "film": {"formula": "AlB2", "space_group": "P6/mmm", "lattice_lengths_A": [2.988, 2.988, 3.265], "face": "(0001)", "cells_in_the_ending": 1, "outer_planes_before_relaxing": "Al, B₂ at 1.6 Å", "on_the_relaxed_bare_face": "each element's outermost atom lies at a depth of 0.0 Å for Al and 2.1 Å for B", "note": "The lattice lengths are the unstrained crystal's, and the bare levels the strained film's.", "bare_work_function_eV": 4.29}, "fit": "6 cells of AlB₂(0001) on 1 of SiC(10-10), with [11-20] along [1-210], in 46.4 Å² and 156 atoms; the film is strained by +2.9% and −2.9% in the plane and +0.3% along its normal", "values": {"electron_barrier_eV": 1.09, "hole_barrier_eV": 1.83, "shortest_distance_across_A": 1.91}, "standard_errors": {"electron_barrier_eV": 0.02, "hole_barrier_eV": 0.02, "shortest_distance_across_A": 0.02}, "definitions": {"electron_barrier_eV": "The substrate's conduction edge less the Fermi level.", "hole_barrier_eV": "The Fermi level less the substrate's valence edge.", "shortest_distance_across_A": "The shortest distance between an atom of the substrate and one of the film.", "standard_errors": "Rough allowances for tied endings, a field in a slab, charge in r²SCAN's bands or a semimetal's gap on the k-mesh. They aren't statistical, and leave out the method's own error."}, "search": ["the learned potential PET-MAD, with D3's dispersion, relaxed 48 placings of 6 pairs of endings, and has a work of separation of 3.66 J/m² for this one", "SiC ends, before relaxing and in one cell of its face, in SiC, Si₂C₂ at 0.9 Å, Si₂C₂ at 1.8 Å, Si₂C₂ at 2.7 Å (the cut goes through a plane of Si₂C₂, and leaves it partly filled, with SiC)", "AlB₂ ends, before relaxing and in one cell of its face, in Al, B₂ at 1.6 Å"], "bonding": "shortest distance across 1.91 Å (Al–C, the film's atom first); contacts within 1.17 times their covalent radii and 0.7 Å of both atoms' shortest: Al–C 6.5 per nm² at 1.91–2.08 Å, Al–Si 4.3 per nm² at 2.59 Å", "structure": {"cell_A": [[3.074, 0.0, 0.0], [0.0, 15.086, 0.0], [0.0, 0.0, 44.8]], "symbols": "Si C Si Si C C Si Si C C Si Si C C Si Si C C Si Si C C Si Si C C Si Si C C Si Si C C Si Si C C Si Si C C Si Si C C Si Si C C Si Si C C Si Si C C Si Si C C Si Si C C Si Si C C Si Si C C Si Si C C Si Si C C Si C B B Al B B Al B B Al B B Al B B Al B B Al B B Al B B Al B B Al B B Al B B Al B B Al B B Al B B Al B B Al B B Al B B Al B B Al B B Al B B Al B B Al B B Al B B Al B B Al", "substrate_atoms": 84, "positions_from_the_learned_potential_A": [[1.54, 0.1, 6.79], [1.54, 1.81, 6.72], [3.07, 12.49, 7.47], [0.0, 2.55, 7.37], [0.0, 14.34, 7.38], [3.07, 4.35, 7.6], [1.54, 5.1, 8.21], [1.53, 10.03, 8.49], [1.53, 6.9, 8.47], [1.54, 11.89, 8.35], [0.0, 0.03, 9.26], [3.07, 7.5, 9.18], [3.07, 9.42, 9.26], [0.0, 1.88, 9.25], [1.54, 12.57, 10.14], [1.54, 2.53, 10.1], [1.54, 14.43, 10.1], [1.54, 4.4, 10.13], [3.07, 5.03, 10.99], [3.07, 10.05, 11.05], [3.07, 6.92, 11.03], [3.07, 11.93, 11.01], [1.54, 0.02, 11.9], [1.54, 7.52, 11.89], [1.54, 9.43, 11.9], [1.54, 1.89, 11.9], [3.07, 12.57, 12.79], [3.07, 2.52, 12.79], [3.07, 14.46, 12.79], [3.07, 4.41, 12.79], [1.54, 5.03, 13.67], [1.54, 10.06, 13.67], [1.54, 6.92, 13.67], [1.54, 11.95, 13.67], [0.0, 0.0, 14.56], [0.0, 7.55, 14.56], [0.0, 9.44, 14.56], [0.0, 1.9, 14.56], [1.54, 12.57, 15.45], [1.54, 2.52, 15.45], [1.54, 14.46, 15.45], [1.54, 4.41, 15.45], [0.0, 5.03, 16.34], [0.0, 10.06, 16.34], [0.0, 6.92, 16.34], [0.0, 11.95, 16.34], [1.54, 0.0, 17.22], [1.54, 7.55, 17.22], [1.54, 9.44, 17.22], [1.54, 1.9, 17.22], [3.07, 12.57, 18.11], [3.07, 2.52, 18.11], [3.07, 14.46, 18.11], [3.07, 4.41, 18.11], [1.54, 5.03, 19.0], [1.54, 10.06, 19.0], [1.54, 6.92, 19.0], [1.54, 11.95, 19.0], [3.07, 15.08, 19.88], [0.0, 7.55, 19.86], [3.07, 9.44, 19.88], [0.0, 1.9, 19.9], [1.54, 12.57, 20.79], [1.54, 2.52, 20.78], [1.54, 14.46, 20.75], [1.54, 4.4, 20.79], [0.0, 5.03, 21.67], [3.07, 10.08, 21.66], [0.0, 6.91, 21.62], [3.07, 11.95, 21.69], [1.54, 15.07, 22.52], [1.54, 7.57, 22.45], [1.54, 9.46, 22.54], [1.54, 1.88, 22.57], [3.07, 12.59, 23.5], [0.0, 2.48, 23.47], [3.07, 14.46, 23.35], [0.0, 4.36, 23.48], [1.54, 4.99, 24.37], [1.53, 10.11, 24.35], [1.54, 6.86, 24.18], [1.53, 11.98, 24.42], [0.0, 7.53, 25.0], [3.07, 9.38, 25.12], [0.02, 7.49, 38.08], [1.56, 8.32, 38.08], [0.01, 9.16, 36.57], [0.0, 7.49, 34.83], [1.54, 8.31, 34.83], [3.06, 9.16, 33.23], [3.06, 7.49, 31.59], [1.52, 8.31, 31.59], [3.06, 9.17, 30.0], [3.07, 7.46, 28.49], [1.53, 8.28, 28.37], [3.07, 9.2, 27.01], [1.56, 4.98, 38.08], [0.02, 5.81, 38.08], [1.55, 6.65, 36.57], [1.54, 4.97, 34.83], [3.07, 5.8, 34.83], [1.53, 6.64, 33.23], [1.53, 4.97, 31.59], [3.06, 5.8, 31.59], [1.52, 6.63, 30.0], [1.53, 4.95, 28.34], [3.07, 5.77, 28.37], [1.53, 6.54, 26.84], [0.02, 2.46, 38.08], [1.56, 3.3, 38.08], [0.01, 4.13, 36.57], [0.0, 2.46, 34.83], [1.54, 3.28, 34.83], [3.06, 4.13, 33.23], [3.06, 2.46, 31.59], [1.52, 3.28, 31.59], [3.06, 4.13, 29.95], [3.07, 2.46, 28.36], [1.53, 3.28, 28.26], [3.03, 4.05, 26.57], [1.56, 15.03, 38.08], [0.02, 0.78, 38.08], [1.55, 1.62, 36.57], [1.54, 15.03, 34.83], [3.07, 0.77, 34.83], [1.53, 1.61, 33.23], [1.53, 15.03, 31.59], [3.06, 0.77, 31.59], [1.52, 1.62, 29.97], [1.53, 15.04, 28.41], [3.07, 0.78, 28.39], [1.53, 1.53, 26.77], [0.02, 12.52, 38.08], [1.56, 13.35, 38.08], [0.01, 14.19, 36.57], [0.0, 12.51, 34.83], [1.54, 13.34, 34.83], [3.06, 14.19, 33.23], [3.06, 12.51, 31.59], [1.52, 13.34, 31.59], [3.06, 14.17, 29.89], [3.07, 12.53, 28.18], [1.53, 13.35, 28.37], [3.07, 0.04, 25.21], [1.56, 10.0, 38.08], [0.02, 10.84, 38.08], [1.55, 11.68, 36.57], [1.54, 10.0, 34.83], [3.07, 10.82, 34.83], [1.53, 11.67, 33.23], [1.53, 10.0, 31.59], [3.06, 10.83, 31.59], [1.53, 11.69, 29.9], [1.53, 10.01, 28.39], [3.07, 10.85, 28.38], [1.53, 13.05, 26.23]], "relaxed_positions_A": [[1.54, 0.1, 6.79], [1.54, 1.81, 6.72], [3.07, 12.49, 7.47], [0.0, 2.55, 7.37], [0.0, 14.34, 7.38], [3.07, 4.35, 7.6], [1.54, 5.1, 8.21], [1.53, 10.03, 8.49], [1.53, 6.9, 8.47], [1.54, 11.89, 8.35], [0.0, 0.03, 9.26], [3.07, 7.5, 9.18], [3.07, 9.42, 9.26], [0.0, 1.88, 9.25], [1.54, 12.57, 10.14], [1.54, 2.53, 10.1], [1.54, 14.43, 10.1], [1.54, 4.4, 10.13], [3.07, 5.03, 10.99], [3.07, 10.05, 11.05], [3.07, 6.92, 11.03], [3.07, 11.93, 11.01], [1.54, 0.02, 11.9], [1.54, 7.52, 11.89], [1.54, 9.43, 11.9], [1.54, 1.89, 11.9], [3.07, 12.57, 12.79], [3.07, 2.52, 12.79], [3.07, 14.46, 12.79], [3.07, 4.41, 12.79], [1.54, 5.03, 13.67], [1.54, 10.06, 13.67], [1.54, 6.92, 13.67], [1.54, 11.95, 13.67], [0.0, 0.0, 14.56], [0.0, 7.55, 14.56], [0.0, 9.44, 14.56], [0.0, 1.9, 14.56], [1.54, 12.57, 15.45], [1.54, 2.52, 15.45], [1.54, 14.46, 15.45], [1.54, 4.41, 15.45], [0.0, 5.03, 16.34], [0.0, 10.06, 16.34], [0.0, 6.92, 16.34], [0.0, 11.95, 16.34], [1.54, 0.0, 17.22], [1.54, 7.55, 17.22], [1.54, 9.44, 17.22], [1.54, 1.9, 17.22], [3.07, 12.57, 18.11], [3.07, 2.52, 18.11], [3.07, 14.46, 18.11], [3.07, 4.41, 18.11], [1.54, 5.03, 19.0], [1.54, 10.06, 19.0], [1.54, 6.92, 19.0], [1.54, 11.95, 19.0], [3.07, 15.08, 19.89], [-0.0, 7.55, 19.85], [3.07, 9.44, 19.88], [-0.0, 1.89, 19.91], [1.54, 12.57, 20.79], [1.54, 2.51, 20.79], [1.54, 14.46, 20.77], [1.54, 4.4, 20.79], [-0.0, 5.03, 21.66], [3.07, 10.08, 21.66], [-0.0, 6.91, 21.61], [3.07, 11.95, 21.7], [1.54, 15.05, 22.56], [1.54, 7.57, 22.45], [1.54, 9.45, 22.54], [1.54, 1.87, 22.61], [3.07, 12.57, 23.52], [-0.0, 2.51, 23.46], [3.07, 14.45, 23.39], [-0.0, 4.37, 23.47], [1.54, 5.01, 24.35], [1.54, 10.09, 24.34], [1.53, 6.87, 24.16], [1.54, 11.95, 24.42], [-0.0, 7.52, 25.01], [3.07, 9.38, 25.12], [0.02, 7.5, 38.12], [1.56, 8.33, 38.12], [0.01, 9.17, 36.61], [0.0, 7.49, 34.87], [1.54, 8.32, 34.87], [3.07, 9.16, 33.27], [3.07, 7.49, 31.63], [1.53, 8.32, 31.63], [3.07, 9.18, 30.04], [3.07, 7.46, 28.51], [1.53, 8.29, 28.41], [3.07, 9.25, 27.02], [1.56, 4.98, 38.12], [0.02, 5.82, 38.12], [1.55, 6.65, 36.61], [1.54, 4.98, 34.87], [3.08, 5.8, 34.87], [1.53, 6.65, 33.27], [1.53, 4.98, 31.63], [3.06, 5.8, 31.63], [1.53, 6.63, 30.04], [1.53, 4.96, 28.39], [3.07, 5.79, 28.43], [1.53, 6.56, 26.86], [0.02, 2.47, 38.12], [1.56, 3.3, 38.12], [0.01, 4.14, 36.61], [0.0, 2.46, 34.87], [1.54, 3.29, 34.87], [3.07, 4.14, 33.27], [3.07, 2.46, 31.63], [1.53, 3.29, 31.63], [3.07, 4.11, 29.97], [3.07, 2.47, 28.33], [1.53, 3.3, 28.31], [3.06, 4.11, 26.56], [1.56, 15.04, 38.12], [0.02, 0.79, 38.12], [1.55, 1.63, 36.61], [1.54, 15.04, 34.87], [3.08, 0.77, 34.87], [1.53, 1.62, 33.27], [1.53, 15.04, 31.63], [3.06, 0.78, 31.63], [1.53, 1.61, 29.96], [1.53, 15.04, 28.4], [3.07, 0.78, 28.33], [1.53, 1.59, 26.7], [0.02, 12.53, 38.12], [1.56, 13.36, 38.12], [0.01, 14.2, 36.61], [0.0, 12.52, 34.87], [1.54, 13.35, 34.87], [3.07, 14.19, 33.27], [3.07, 12.52, 31.63], [1.53, 13.35, 31.63], [3.07, 14.19, 29.88], [3.07, 12.51, 28.3], [1.53, 13.35, 28.4], [3.07, -0.06, 25.28], [1.56, 10.01, 38.12], [0.02, 10.85, 38.12], [1.55, 11.68, 36.61], [1.54, 10.01, 34.87], [3.08, 10.83, 34.87], [1.53, 11.68, 33.27], [1.53, 10.01, 31.63], [3.06, 10.83, 31.63], [1.53, 11.7, 29.93], [1.53, 10.01, 28.45], [3.07, 10.85, 28.44], [1.53, 12.97, 26.24]], "largest_force_eV_per_A": 0.056}, "notes_on_the_results": {"warnings": ["The slab of SiC carries a field, by which its levels are put 0.18 eV lower at the interface than in its middle. The values are less sure for that.", "Alone, the slab of SiC has states deep in its gap, as a face that isn't fully reconstructed does. Its bare levels, the dipole and the work may therefore be far from a real surface's, and so may the line-up where the crystals hardly bond.", "The joined cell has rearranged, moving an atom of Al in AlB₂ by 1.7 Å, and another search could end elsewhere.", "The crystals have begun to react or mix, and the values include that. These atoms have lost at least half of their shortest bonds to their own crystal, and are bonded to the other: 1 Al of AlB₂ (from B to C).", "Alone, the slab of AlB₂ has rearranged, moving an atom of Al by 1.6 Å. Its bare levels are that slab's, and the work is measured against it."]}, "run_times": ["structure search with the learned potential PET-MAD and D3 (156 atoms): 567 s on 16 vCPUs (AMD EPYC).", "r²SCAN+rVV10 potentials and edges of a bulk crystal in our DFT code (12 atoms): 10 s on 16 vCPUs (AMD EPYC).", "HSE06 band edges of a bulk crystal in our DFT code (12 atoms): 13 s on 16 vCPUs (Intel Xeon).", "r²SCAN+rVV10 relaxation of a slab in our DFT code, 7 runs (72 to 156 atoms): 56 to 465 s each on 16 vCPUs (AMD EPYC, Intel Xeon).", "r²SCAN+rVV10 single point of a slab in our DFT code, 7 runs (72 to 156 atoms): 28 to 169 s each on 16 vCPUs (AMD EPYC, Intel Xeon)."]}